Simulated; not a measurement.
{"property": "wetting of a surface by a metal: the energies of its first pseudomorphic layers", "metal": "V", "substrate": "W(100)", "series": ["Whole layers on W(100), by the metal", "Whole layers of V, by the substrate"], "slab": "The slab was cut from the bulk crystal, and its lowest 2 atoms are held. Its cell has 10 atoms.", "method": "Plane-wave PAW DFT, with a dipole correction, a 15×15 k-mesh and 0.15 eV of Gaussian smearing, from which the energies are extrapolated to none. r²SCAN+rVV10 (cutoff 450 eV) chose the structures. PBEsol (420 eV), rev-vdW-DF2 (420 eV) and RPBE (420 eV) relaxed those again wherever they give a value, with no wider search. Each of these has its own lattice constant. In the DFT code each final energy had a search for lower electronic states with collinear spins, which doesn't try every magnetic order. There is no spin–orbit, zero-point or thermal term, and no vibrations were calculated. The free atom is in each method's lowest state, which needn't be the real atom's.", "search": "Each layer has one atom in the face's smallest cell. It was relaxed from each deep hollow of the best stack so far. Each method then relaxed the best again from a shifted start with no symmetry, while the other places may be saddles. The buried layer began as the first, with its atom and the substrate's top one swapped. The face's smallest cell allows nothing with a longer period, such as a slightly denser or looser layer, a dislocation, a ripple, or an alloy or antiferromagnetic order within a layer, any of which could lie lower. The clean face is unreconstructed too, which favours wetting where the real one reconstructs.", "definitions": "A layer's energy is the best stack's with it less the best without it, for each atom, over the unstrained bulk metal. If the first is negative, a whole layer is lower than large islands on this bare surface, so the metal wets it in equilibrium. If it's positive, this pseudomorphic layer alone doesn't wet.", "known_errors": "This method missed our own mark against measurements. In r²SCAN+rVV10 the first layer's sign gave the observed growth in 29 of 35 pairs, and wrongly said 'wets' in 1 and 'does not wet' in 5, while guessing that metals alone are wetted gets 29. Most of the latter misses are cobalt's. Real growth needn't be in equilibrium, and no nitride or carbide was among those pairs. On twelve of their own faces, metals' layers, which should be zero, were within 0.04 eV of it (about 1% of their cohesive energies). The smallest cell can hold a layer that isn't stable. Growing a stack layer by layer can miss a lower one. ", "doubts": ["Some of these results are doubtful; see the notes after them."], "layers'_energies_over_the_bulk_metal_eV": {"layer 1": {"r²SCAN+rVV10": -1.17, "PBEsol": -0.81, "rev-vdW-DF2": -0.77, "RPBE": -0.87}, "layer 2": {"r²SCAN+rVV10": -0.03, "PBEsol": -0.06, "rev-vdW-DF2": -0.07, "RPBE": -0.06}, "layer 3": {"r²SCAN+rVV10": -0.08, "PBEsol": -0.13, "rev-vdW-DF2": -0.13, "RPBE": -0.11}}, "agreement_on_the_sign": {"layer 1": "all 4 methods agree", "layer 2": "too close to tell, as a value is within 0.04 eV of zero", "layer 3": "all 4 methods agree"}, "first_layer's_change_of_the_surface_energy_J_per_m2": {"r²SCAN+rVV10": -1.88, "PBEsol": -1.3, "rev-vdW-DF2": -1.23, "RPBE": -1.37}, "first_layer's_binding_against_free_atoms_eV": {"r²SCAN+rVV10": 6.09, "PBEsol": 6.78, "rev-vdW-DF2": 6.34, "RPBE": 5.7}, "first_layer_buried_under_the_substrate's_top_layer_over_lying_on_it_eV": {"r²SCAN+rVV10": 0.91, "PBEsol": 0.61, "rev-vdW-DF2": 0.56, "RPBE": 0.68}, "free_atom's_unpaired_electrons": {"r²SCAN+rVV10": 5.0, "PBEsol": 5.0, "rev-vdW-DF2": 5.0, "RPBE": 5.0}, "bulk_metal_cohesive_energy_eV": {"r²SCAN+rVV10": 4.91, "PBEsol": 5.97, "rev-vdW-DF2": 5.56, "RPBE": 4.83}, "in_r²SCAN+rVV10": {"surface_cell_ang": [[3.162, 0.0], [0.0, 3.162]], "bulk_metal": "bcc, with a = 2.975 Å", "principal_strains_of_the_layers_percent": {"against its own bcc (100)": [6.3, 6.3]}, "clean_slab": {"work_function_eV": 4.2}, "with 1 layer": {"neighbours_beneath_from_the_first_layer_up": ["4 W at 2.64 Å and 1 W at 2.99 Å, and straight above W at a depth of 2.99 Å"], "bader_charges_from_the_first_layer_up_e": [0.53], "Hirshfeld_moments_from_the_first_layer_up_muB": [-1.89], "top_layer's_d_band_centre_within_-10_to_8_eV_of_the_Fermi_level_eV": 0.89, "work_function_eV": 3.53, "atoms_ang": ["W 0.000 0.000 2.000", "W 1.581 1.581 3.581", "W 0.000 0.000 5.154", "W 1.581 1.581 6.735", "W 0.000 0.000 8.311", "W 1.581 1.581 9.896", "W 0.000 0.000 11.473", "W 1.581 1.581 13.050", "W 0.000 0.000 14.630", "W 1.581 1.581 16.220", "V 3.162 3.162 17.623"]}, "with 2 layers": {"neighbours_beneath_from_the_first_layer_up": ["4 W at 2.69 Å and 1 W at 3.07 Å, and straight above W at a depth of 3.07 Å", "4 V at 2.62 Å and 1 W at 2.86 Å, and straight above W at a depth of 2.86 Å"], "bader_charges_from_the_first_layer_up_e": [0.37, 0.07], "Hirshfeld_moments_from_the_first_layer_up_muB": [-0.64, 1.95], "top_layer's_d_band_centre_within_-10_to_8_eV_of_the_Fermi_level_eV": 1.05, "work_function_eV": 3.65, "atoms_ang": ["W 0.000 0.000 2.000", "W 1.581 1.581 3.581", "W 0.000 0.000 5.155", "W 1.581 1.581 6.736", "W 0.000 0.000 8.311", "W 1.581 1.581 9.898", "W 0.000 0.000 11.473", "W 1.581 1.581 13.053", "W 0.000 0.000 14.626", "W 1.581 1.581 16.196", "V 3.162 3.162 17.697", "V 4.742 4.742 19.059"]}, "with 3 layers": {"neighbours_beneath_from_the_first_layer_up": ["4 W at 2.69 Å and 1 W at 3.06 Å, and straight above W at a depth of 3.06 Å", "4 V at 2.67 Å and 1 W at 2.95 Å, and straight above W at a depth of 2.95 Å", "4 V at 2.55 Å and 1 V at 2.69 Å, and straight above V at a depth of 2.69 Å"], "bader_charges_from_the_first_layer_up_e": [0.56, 0.12, -0.13], "Hirshfeld_moments_from_the_first_layer_up_muB": [0.39, 0.8, -1.48], "top_layer's_d_band_centre_within_-10_to_8_eV_of_the_Fermi_level_eV": 0.8, "work_function_eV": 3.83, "atoms_ang": ["W 0.000 0.000 2.000", "W 1.581 1.581 3.581", "W 0.000 0.000 5.154", "W 1.581 1.581 6.736", "W 0.000 0.000 8.311", "W 1.581 1.581 9.894", "W 0.000 0.000 11.475", "W 1.581 1.581 13.050", "W 0.000 0.000 14.634", "W 1.581 1.581 16.200", "V 3.162 3.162 17.690", "V 4.742 4.742 19.152", "V 6.323 6.323 20.377"]}, "with the buried layer": {"top_atoms_ang": ["W 1.581 1.581 13.050", "W 0.000 0.000 14.612", "V 1.581 1.581 16.150", "W 3.162 3.162 17.455"]}}, "notes_on_the_results": {"doubts": ["The program questioned the state or energy of the free atom in PBEsol (fractionally_occupied_shell) and the free atom in rev-vdW-DF2 (fractionally_occupied_shell).", "The clean slab is magnetic in r²SCAN+rVV10, which may be an artefact, and the energies there include whatever of that magnetism the metal quenches."]}, "run_times": ["r²SCAN+rVV10 relaxation of a bulk metal in the DFT code, 2 runs (1 atoms): 9 to 10 s each on 8 vCPUs (AMD EPYC).", "r²SCAN+rVV10 relaxation of a clean slab (10 atoms): 188 s on 16 vCPUs (AMD EPYC).", "r²SCAN+rVV10 relaxation of whole layers, with the search for lower states, in the DFT code, 4 runs (11 to 13 atoms): 338 to 634 s each on 8 vCPUs (AMD EPYC).", "r²SCAN+rVV10 relaxation of whole layers from a shifted start, with no symmetry, in the DFT code, 8 runs (11 to 13 atoms): 194 to 741 s each on 8 vCPUs (AMD EPYC).", "PBEsol relaxation of a bulk metal in the DFT code, 2 runs (1 atoms): 8 to 11 s each on 8 vCPUs (AMD EPYC).", "PBEsol relaxation of a clean slab (10 atoms): 10 s on 16 vCPUs (AMD EPYC).", "PBEsol relaxation of whole layers, with the search for lower states, in the DFT code, 4 runs (11 to 13 atoms): 131 to 235 s each on 8 vCPUs (AMD EPYC).", "PBEsol relaxation of whole layers from a shifted start, with no symmetry, in the DFT code, 4 runs (11 to 13 atoms): 90 to 182 s each on 8 vCPUs (AMD EPYC).", "rev-vdW-DF2 relaxation of a bulk metal in the DFT code, 2 runs (1 atoms): 11 to 12 s each on 8 vCPUs (AMD EPYC).", "rev-vdW-DF2 relaxation of a clean slab (10 atoms): 11 s on 16 vCPUs (AMD EPYC).", "rev-vdW-DF2 relaxation of whole layers, with the search for lower states, in the DFT code, 4 runs (11 to 13 atoms): 88 to 175 s each on 8 vCPUs (AMD EPYC).", "rev-vdW-DF2 relaxation of whole layers from a shifted start, with no symmetry, in the DFT code, 4 runs (11 to 13 atoms): 79 to 142 s each on 8 vCPUs (AMD EPYC).", "RPBE relaxation of a bulk metal in the DFT code, 2 runs (1 atoms): 7 to 10 s each on 8 vCPUs (AMD EPYC).", "RPBE relaxation of a clean slab (10 atoms): 12 s on 16 vCPUs (AMD EPYC).", "RPBE relaxation of whole layers, with the search for lower states, in the DFT code, 4 runs (11 to 13 atoms): 159 to 382 s each on 8 vCPUs (AMD EPYC).", "RPBE relaxation of whole layers from a shifted start, with no symmetry, in the DFT code, 4 runs (11 to 13 atoms): 103 to 339 s each on 8 vCPUs (AMD EPYC).", "r²SCAN+rVV10 single point of a clean slab, with the search for lower states, in the DFT code (10 atoms): 193 s on 16 vCPUs (AMD EPYC).", "r²SCAN+rVV10 states of a free atom in the DFT code (1 atoms): 68 s on 8 vCPUs (AMD EPYC).", "PBEsol single point of a clean slab, with the search for lower states, in the DFT code (10 atoms): 49 s on 16 vCPUs (AMD EPYC).", "PBEsol states of a free atom in the DFT code (1 atoms): 22 s on 8 vCPUs (AMD EPYC).", "rev-vdW-DF2 single point of a clean slab, with the search for lower states, in the DFT code (10 atoms): 43 s on 16 vCPUs (AMD EPYC).", "rev-vdW-DF2 states of a free atom in the DFT code (1 atoms): 48 s on 8 vCPUs (AMD EPYC).", "RPBE single point of a clean slab, with the search for lower states, in the DFT code (10 atoms): 49 s on 16 vCPUs (AMD EPYC).", "RPBE states of a free atom in the DFT code (1 atoms): 31 s on 8 vCPUs (AMD EPYC)."]}